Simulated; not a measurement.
{"formula": "Y11Pt4Al9", "space_group": "Cmmm", "property": "Bader charges", "method": {"name": "r²SCAN, with Bader's analysis of the density", "program": "our DFT code", "known_error": "In our tests on over 100 crystals, our DFT code's and VASP's mean charges of an element differed by 0.01 e in the median, and by about 0.3 e at most, in perchlorates, where our DFT code's match a calculation with all the electrons."}, "notes": ["Sites are numbered by element in the order of the structure's list, and are given only where an element's atoms differ by 0.05 e or more.", "A Bader charge is not an oxidation state: in a salt it's usually smaller, and in an alloy it also counts how the atoms share the space.", "Our own script averages the atoms' charges, and gives any maximum of the density on a bond between two like atoms of a non-metal or metalloid to those atoms.", "Electrons between the atoms, as in an electride, count as an atom's unless the density has a maximum there.", "The values leave out spin–orbit coupling."], "values": {"mean_charges_e": {"Y": 1.51, "Pt": -2.34, "Al": -0.81}, "charges_of_unlike_sites_e": {"Y1": 1.37, "Y2": 1.68, "Y3": 1.35, "Y4": 1.68, "Y5": 1.47, "Al1": -0.29, "Al2": -0.91, "Al3": -0.84}, "mean_basin_volumes_Å3": {"Y": 16.7, "Pt": 29.6, "Al": 26.8}}, "structure": {"cell": {"a": 14.114, "b": 21.225, "c": 3.629}, "sites": [["Y", "2a", 0, 0, 0], ["Y", "4g", 0.3069, 0, 0], ["Y", "4i", 0, 0.1643, 0], ["Y", "4i", 0, 0.3728, 0], ["Y", "8p", 0.2371, 0.1732, 0], ["Pt", "8q", 0.157, 0.3971, 0.5], ["Al", "2c", 0.5, 0, 0.5], ["Al", "8q", 0.1006, 0.2676, 0.5], ["Al", "8q", 0.1474, 0.0689, 0.5]], "relaxed_in": "r²SCAN", "starting_structure": "a guess, made by putting other elements into a known structure and scaling its cell"}, "ground_state": {"method": "r²SCAN", "program": "our DFT code", "energy_above_hull_meV_per_atom": 37, "magnetic_order": "none"}, "run_times": {"this_property": ["Our DFT code, r²SCAN single point with Bader charges (24 atoms, 168 k-points): 29 s on 16 vCPUs (Intel Xeon)."]}}